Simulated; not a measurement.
{"material": "Fd-3m TiW(100) [bcc (100)] on Pnna GeAsSe(001)", "family": "metals on semiconductors and insulators", "design": {"substrate": "GeAsSe", "film": "TiW", "fit": 1}, "method": "One abrupt interface between two stoichiometric slabs in vacuum, at 0 K, with the film strained to the substrate. Indices are on the axes of each space group's standard setting. Each crystal was relaxed beforehand in r²SCAN+rVV10 in VASP. The learned potential PET-MAD ranked its faces and endings, and with D3 chose the arrangement, and but for magnetic metals and some other magnets set the film's thinning and inner displacements and each slab's far face, which DFT holds as they are. r²SCAN+rVV10 in our DFT code (PAW, 480 eV, dipole correction) relaxed up to 6 Å on each side of the interface, and the same atoms of each slab alone, for up to three pairs of endings. The values are those of the pair with the highest work of separation less the cost of its two cuts, which is the potential's less what the bare slabs gain in DFT. Band edges are those of the unstrained bulk crystals in HSE06, plus any spin–orbit shift from r²SCAN in VASP, lined up by the atoms' potentials in each slab's middle, and followed to the interface along any field there.", "check_against_measurements": {"summary": "The barriers were compared with published measurements on 249 pairs, whatever face was measured and with a pair's two barriers related by its measured gap, and were 0.45 eV off for electrons and 0.53 for holes (root mean square), with the largest misses on wide gaps. Their differences between two substrates under one metal beat predicting none, though for electrons only narrowly without the gaps of over 5 eV, but those between two metals on one substrate didn't: they were 0.44 eV off against 0.38, though 70% of those measured at 0.2 eV or more had the right sign. The works were compared with those of 62 pairs, mostly from liquid drops on ceramics or glass and then raised by 28% (the median by which the solid metals' calculated surface energies exceed their liquids' measured surface tensions), and were 0.76 J/m² too high on average, most of all on nitrides, SiC and diamond, and their differences were worse than predicting none (1.04 against 0.54 J/m²). The dipole is unchecked. Where two metals' barriers were calculated to differ by 0.65 eV or more, the measured difference was typically a third of that, so a ranking of metals is the calculation's, and may not hold in real contacts. The 25 electron barriers that were calculated at 0.6 eV or less, with 1.5 eV or more for holes, were 0.5 eV too low on average. About a fifth of the library was added after this comparison: most of its magnets, ordered alloys and semimetals, every crystal of over 24 atoms, and those with Pr, Nd or a noble gas. Eleven electron barriers with those metals, seven of them Cr's, were then 0.77 eV off, or 0.43 without Cr on BN, which was 2.2 eV too low. Three more were stopped unfinished.", "properties": {"electron barrier": {"bar": "missed, with an error in a change of substrate of 0.63 eV, against a bar of 0.40 and 1.31 for predicting no change", "least_change_taken_as_resolved": "0.65 eV"}, "hole barrier": {"bar": "missed, with an error in a change of substrate of 0.80 eV, against a bar of 0.40 and 1.71 for predicting no change", "least_change_taken_as_resolved": "0.8 eV"}}, "failed": {"a barrier's change between two metals on one substrate": "an error of 0.44 eV, against a bar of 0.40 and 0.38 for predicting no change", "work of separation": "an error in a change of 1.04 J/m², against a bar of 0.45 and 0.54 for predicting no change"}}, "known_limit": "Against measurements of liquid metals on crystals with a gap, this method's works of separation did worse than predicting no change. They are those of ideal, clean faces, and can be many times the measured ones, above all on diamond, SiC and nitrides.", "warnings": ["TiW is a small ordered cell, which stands for a crystal whose mixed atoms are usually disordered.", "Nothing tests how far the two crystals would react in time, or whether this interface could be grown. Other faces, endings or oxygen contents can give very different values."], "caution": "Some of these results are doubtful; see the notes after them.", "substrate": {"formula": "GeAsSe", "space_group": "Pnna", "lattice_lengths_A": [5.091, 10.189, 11.843], "face": "(001)", "cells_in_the_ending": 1, "outer_planes_before_relaxing": "As₂Se₂, Ge₃ at 1.6 Å, Ge at 1.8 Å", "on_the_relaxed_bare_face": "each element's outermost atom lies at a depth of 0.0 Å for Se, 0.3 Å for As and 1.5 Å for Ge", "hse06_gap_eV": 2.28, "r2scan_rvv10_gap_without_spin_orbit_coupling_eV": 1.83, "spin_orbit_coupling_included": true, "bare_ionisation_energy_eV": 6.04, "bare_electron_affinity_eV": 3.76}, "film": {"formula": "TiW", "space_group": "Fd-3m", "lattice_lengths_A": [6.341, 6.341, 6.341], "face": "(100)", "cells_in_the_ending": 1, "outer_planes_before_relaxing": "TiW, TiW at 1.6 Å", "on_the_relaxed_bare_face": "each element's outermost atom lies at a depth of 0.0 Å for Ti and 0.3 Å for W", "note": "The lattice lengths are the unstrained crystal's, and the bare levels the strained film's.", "bare_work_function_eV": 3.75}, "fit": "5 cells of TiW(100) on 2 of GeAsSe(001), with [031] along [100], in 103.7 Å² and 176 atoms; the film is strained by +1.6% and +1.6% in the plane and −2.1% along its normal", "values": {"electron_barrier_eV": 1.32, "hole_barrier_eV": 0.96, "work_of_separation_J_per_m2": 3.02, "shortest_distance_across_A": 2.47, "interface_dipole_eV": -1.33}, "standard_errors": {}, "definitions": {"electron_barrier_eV": "The substrate's conduction edge less the Fermi level.", "hole_barrier_eV": "The Fermi level less the substrate's valence edge.", "work_of_separation_J_per_m2": "The energy to part the interface into two relaxed slabs, with the film still strained.", "shortest_distance_across_A": "The shortest distance between an atom of the substrate and one of the film.", "interface_dipole_eV": "How far joining raises the film's levels against the substrate's, from where a common vacuum level puts them."}, "search": ["the learned potential PET-MAD, with D3's dispersion, relaxed 30 placings, and has a work of separation of 3.30 J/m² for this one", "GeAsSe ends, before relaxing and in one cell of its face, in As₂Se₂, Ge₃ at 1.6 Å, Ge at 1.8 Å", "TiW ends, before relaxing and in one cell of its face, in TiW, TiW at 1.6 Å", "TiW's indices are on its ordered cell's axes, and its (100) is the (100) face of its parent bcc"], "other_endings": [], "bonding": "shortest distance across 2.47 Å (Ti–Se, the film's atom first); contacts within 1.17 times their covalent radii and 0.7 Å of both atoms' shortest: Ti–Se 8.7 per nm² at 2.47–2.81 Å, Ti–As 9.6 per nm² at 2.48–2.80 Å, W–As 9.6 per nm² at 2.57–2.79 Å, W–Se 7.7 per nm² at 2.59–2.77 Å, Ti–Ge 1.0 per nm² at 2.82 Å", "structure": {"cell_A": [[10.182, 0.0, 0.0], [0.0, 10.189, 0.0], [0.0, 0.0, 48.0]], "symbols": "Se Se As As Ge Ge Ge Ge As As Se Se Se Se As As Ge Ge Ge Ge As As Se Se Se Se As As Ge Ge Ge Ge As As Se Se Se Se As As Ge Ge Ge Ge As As Se Se Se Se As As Ge Ge Ge Ge As As Se Se Se Se As As Ge Ge Ge Ge As As Se Se Se Se As As Ge Ge Ge Ge As As Se Se Se Se As As Ge Ge Ge Ge As As Se Se Ti W Ti W Ti W Ti W Ti W Ti W Ti W Ti W Ti W Ti W Ti W Ti W Ti W Ti W Ti W Ti W Ti W Ti W Ti W Ti W Ti W Ti W Ti W Ti W Ti W Ti W Ti W Ti W Ti W Ti W Ti W Ti W Ti W Ti W Ti W Ti W Ti W Ti W Ti W Ti W", "substrate_atoms": 96, "positions_from_the_learned_potential_A": [[4.74, 1.58, 6.9], [2.9, 8.61, 6.9], [0.4, 5.96, 7.18], [2.15, 4.23, 7.18], [3.82, 10.19, 8.38], [1.52, 7.64, 8.58], [1.03, 2.56, 8.58], [3.82, 5.1, 8.78], [0.41, 9.31, 9.98], [2.15, 0.88, 9.98], [4.72, 3.49, 10.26], [2.92, 6.7, 10.26], [0.36, 6.69, 12.88], [2.18, 3.5, 12.88], [4.69, 0.87, 13.11], [2.95, 9.32, 13.11], [1.27, 5.09, 14.36], [3.6, 2.55, 14.54], [4.04, 7.64, 14.54], [1.27, 0.0, 14.72], [4.69, 4.22, 15.97], [2.95, 5.97, 15.97], [0.36, 8.6, 16.2], [2.18, 1.59, 16.2], [4.73, 1.59, 18.8], [2.91, 8.6, 18.8], [0.4, 5.97, 19.04], [2.15, 4.22, 19.04], [3.82, 0.0, 20.29], [1.5, 7.64, 20.46], [1.05, 2.55, 20.46], [3.82, 5.09, 20.64], [0.4, 9.32, 21.89], [2.15, 0.87, 21.89], [4.73, 3.5, 22.12], [2.91, 6.69, 22.12], [0.09, 6.63, 24.74], [2.52, 4.2, 25.44], [4.36, 0.94, 24.89], [3.19, 8.92, 24.58], [1.48, 5.97, 26.82], [4.14, 2.84, 26.5], [4.54, 7.64, 26.37], [1.22, 8.53, 26.01], [4.04, 3.01, 29.03], [3.14, 6.18, 29.05], [9.24, 8.38, 29.03], [2.2, 9.39, 28.99], [9.83, 1.58, 6.9], [7.99, 8.61, 6.9], [5.49, 5.96, 7.18], [7.24, 4.23, 7.18], [8.91, 10.19, 8.38], [6.61, 7.64, 8.58], [6.12, 2.56, 8.58], [8.91, 5.1, 8.78], [5.5, 9.31, 9.98], [7.24, 0.88, 9.98], [9.81, 3.49, 10.26], [8.02, 6.7, 10.26], [5.46, 6.69, 12.88], [7.27, 3.5, 12.88], [9.78, 0.87, 13.11], [8.04, 9.32, 13.11], [6.36, 5.09, 14.36], [8.69, 2.55, 14.54], [9.13, 7.64, 14.54], [6.36, 0.0, 14.72], [9.78, 4.22, 15.97], [8.04, 5.97, 15.97], [5.46, 8.6, 16.2], [7.27, 1.59, 16.2], [9.82, 1.59, 18.8], [8.0, 8.6, 18.8], [5.49, 5.97, 19.04], [7.24, 4.22, 19.04], [8.91, 0.0, 20.29], [6.59, 7.64, 20.46], [6.14, 2.55, 20.46], [8.91, 5.09, 20.64], [5.49, 9.32, 21.89], [7.24, 0.87, 21.89], [9.82, 3.5, 22.12], [8.0, 6.69, 22.12], [6.22, 6.07, 25.14], [8.41, 3.12, 25.7], [9.88, 0.3, 25.61], [7.93, 9.27, 24.79], [6.41, 4.05, 26.53], [9.07, 1.58, 27.6], [8.28, 7.21, 26.18], [5.94, 9.74, 26.09], [0.11, 5.05, 28.97], [7.24, 4.05, 29.0], [6.17, 7.3, 29.05], [6.8, 0.72, 28.13], [5.17, 0.08, 41.1], [8.22, 1.11, 40.87], [6.18, 2.12, 39.57], [7.2, 9.25, 39.55], [8.21, 1.1, 38.0], [5.16, 0.08, 37.96], [7.2, 9.25, 36.42], [6.18, 2.12, 36.42], [5.17, 0.08, 34.89], [8.21, 1.1, 34.88], [6.18, 2.12, 33.31], [7.2, 9.25, 33.32], [8.22, 1.12, 31.78], [5.15, 0.08, 31.79], [7.16, 9.38, 30.12], [6.12, 2.09, 30.29], [7.2, 4.15, 41.1], [0.07, 5.18, 40.87], [8.21, 6.2, 39.57], [9.23, 3.14, 39.55], [0.07, 5.18, 38.0], [7.2, 4.16, 37.96], [9.23, 3.14, 36.42], [8.22, 6.2, 36.42], [7.2, 4.17, 34.87], [0.06, 5.18, 34.88], [8.22, 6.19, 33.27], [9.22, 3.14, 33.32], [0.05, 5.17, 31.73], [7.2, 4.14, 31.75], [9.33, 2.95, 30.02], [8.24, 6.16, 30.21], [1.09, 2.12, 41.1], [4.14, 3.14, 40.87], [2.1, 4.16, 39.57], [3.12, 1.1, 39.55], [4.14, 3.14, 38.0], [1.09, 2.12, 37.96], [3.12, 1.1, 36.42], [2.11, 4.16, 36.42], [1.08, 2.12, 34.89], [4.15, 3.14, 34.89], [2.09, 4.16, 33.32], [3.13, 1.1, 33.36], [4.16, 3.15, 31.83], [1.1, 2.12, 31.79], [3.12, 1.09, 30.3], [2.11, 4.14, 30.33], [3.13, 6.19, 41.1], [6.18, 7.22, 40.87], [4.14, 8.23, 39.57], [5.16, 5.18, 39.55], [6.18, 7.22, 38.0], [3.12, 6.2, 37.96], [5.16, 5.18, 36.42], [4.14, 8.23, 36.42], [3.12, 6.2, 34.88], [6.19, 7.21, 34.88], [4.15, 8.23, 33.32], [5.17, 5.18, 33.32], [6.2, 7.2, 31.77], [3.13, 6.19, 31.8], [5.17, 5.15, 30.08], [4.14, 8.23, 30.36], [9.24, 8.23, 41.1], [2.11, 9.26, 40.87], [0.07, 0.08, 39.57], [1.09, 7.22, 39.55], [2.1, 9.25, 38.0], [9.23, 8.23, 37.96], [1.09, 7.21, 36.42], [0.07, 0.08, 36.42], [9.23, 8.23, 34.88], [2.1, 9.24, 34.89], [0.07, 0.08, 33.31], [1.07, 7.21, 33.32], [2.08, 9.24, 31.8], [9.24, 8.26, 31.77], [1.09, 7.23, 30.07], [0.13, 0.14, 30.37]], "relaxed_positions_A": [[4.74, 1.58, 6.9], [2.9, 8.61, 6.9], [0.4, 5.96, 7.18], [2.15, 4.23, 7.18], [3.82, 10.19, 8.38], [1.52, 7.64, 8.58], [1.03, 2.56, 8.58], [3.82, 5.1, 8.78], [0.41, 9.31, 9.98], [2.15, 0.88, 9.98], [4.72, 3.49, 10.26], [2.92, 6.7, 10.26], [0.36, 6.69, 12.88], [2.18, 3.5, 12.88], [4.69, 0.87, 13.11], [2.95, 9.32, 13.11], [1.27, 5.09, 14.36], [3.6, 2.55, 14.54], [4.04, 7.64, 14.54], [1.27, 0.0, 14.72], [4.69, 4.22, 15.97], [2.95, 5.97, 15.97], [0.36, 8.6, 16.2], [2.18, 1.59, 16.2], [4.73, 1.59, 18.8], [2.91, 8.6, 18.8], [0.4, 5.97, 19.04], [2.15, 4.22, 19.04], [3.82, 0.0, 20.29], [1.5, 7.64, 20.46], [1.05, 2.55, 20.46], [3.82, 5.09, 20.64], [0.4, 9.32, 21.89], [2.15, 0.87, 21.89], [4.73, 3.5, 22.12], [2.91, 6.69, 22.12], [0.11, 6.67, 24.69], [2.44, 4.11, 25.44], [4.36, 0.98, 24.88], [3.19, 9.0, 24.61], [1.42, 5.93, 26.76], [4.15, 2.88, 26.49], [4.55, 7.73, 26.41], [1.2, 8.57, 26.04], [4.03, 2.97, 29.02], [3.13, 6.16, 29.05], [9.24, 8.37, 29.02], [2.18, 9.37, 29.0], [9.83, 1.58, 6.9], [7.99, 8.61, 6.9], [5.49, 5.96, 7.18], [7.24, 4.23, 7.18], [8.91, 10.19, 8.38], [6.61, 7.64, 8.58], [6.12, 2.56, 8.58], [8.91, 5.1, 8.78], [5.5, 9.31, 9.98], [7.24, 0.88, 9.98], [9.81, 3.49, 10.26], [8.02, 6.7, 10.26], [5.46, 6.69, 12.88], [7.27, 3.5, 12.88], [9.78, 0.87, 13.11], [8.04, 9.32, 13.11], [6.36, 5.09, 14.36], [8.69, 2.55, 14.54], [9.13, 7.64, 14.54], [6.36, 0.0, 14.72], [9.78, 4.22, 15.97], [8.04, 5.97, 15.97], [5.46, 8.6, 16.2], [7.27, 1.59, 16.2], [9.82, 1.59, 18.8], [8.0, 8.6, 18.8], [5.49, 5.97, 19.04], [7.24, 4.22, 19.04], [8.91, 0.0, 20.29], [6.59, 7.64, 20.46], [6.14, 2.55, 20.46], [8.91, 5.09, 20.64], [5.49, 9.32, 21.89], [7.24, 0.87, 21.89], [9.82, 3.5, 22.12], [8.0, 6.69, 22.12], [6.18, 6.14, 25.14], [8.37, 3.16, 25.6], [9.88, 0.33, 25.52], [7.96, 9.28, 24.72], [6.42, 4.11, 26.51], [9.09, 1.67, 27.48], [8.29, 7.23, 26.16], [5.99, 9.77, 26.05], [0.1, 5.03, 28.97], [7.23, 4.05, 28.99], [6.16, 7.29, 29.05], [6.84, 0.72, 28.07], [5.16, 0.06, 41.12], [8.21, 1.09, 40.89], [6.17, 2.1, 39.59], [7.19, 9.24, 39.57], [8.21, 1.09, 38.02], [5.16, 0.07, 37.98], [7.19, 9.24, 36.44], [6.17, 2.1, 36.44], [5.17, 0.06, 34.91], [8.21, 1.08, 34.91], [6.17, 2.11, 33.32], [7.2, 9.22, 33.31], [8.2, 1.1, 31.79], [5.16, 0.06, 31.8], [7.15, 9.39, 30.11], [6.12, 2.05, 30.3], [7.2, 4.14, 41.12], [0.06, 5.17, 40.89], [8.21, 6.18, 39.59], [9.23, 3.12, 39.57], [0.06, 5.16, 38.02], [7.19, 4.14, 37.98], [9.23, 3.12, 36.44], [8.21, 6.18, 36.44], [7.2, 4.15, 34.88], [0.06, 5.16, 34.89], [8.21, 6.19, 33.29], [9.21, 3.14, 33.31], [0.04, 5.15, 31.75], [7.2, 4.11, 31.78], [9.32, 2.9, 30.0], [8.26, 6.15, 30.2], [1.09, 2.1, 41.12], [4.14, 3.13, 40.89], [2.1, 4.14, 39.59], [3.12, 1.09, 39.57], [4.13, 3.12, 38.02], [1.08, 2.1, 37.98], [3.12, 1.08, 36.44], [2.1, 4.14, 36.44], [1.07, 2.11, 34.91], [4.14, 3.13, 34.92], [2.09, 4.14, 33.32], [3.12, 1.08, 33.36], [4.15, 3.12, 31.81], [1.08, 2.12, 31.8], [3.09, 1.08, 30.3], [2.09, 4.11, 30.31], [3.12, 6.17, 41.12], [6.17, 7.2, 40.89], [4.14, 8.22, 39.59], [5.16, 5.16, 39.57], [6.17, 7.2, 38.02], [3.12, 6.18, 37.98], [5.16, 5.16, 36.44], [4.14, 8.22, 36.44], [3.11, 6.18, 34.89], [6.18, 7.19, 34.9], [4.14, 8.21, 33.33], [5.16, 5.16, 33.32], [6.2, 7.19, 31.78], [3.12, 6.17, 31.8], [5.17, 5.14, 30.11], [4.13, 8.22, 30.35], [9.23, 8.21, 41.12], [2.1, 9.24, 40.89], [0.06, 0.07, 39.59], [1.08, 7.2, 39.57], [2.1, 9.24, 38.02], [9.23, 8.22, 37.98], [1.08, 7.2, 36.44], [0.07, 0.07, 36.44], [9.23, 8.21, 34.89], [2.1, 9.23, 34.92], [0.06, 0.05, 33.32], [1.07, 7.19, 33.31], [2.09, 9.23, 31.8], [9.23, 8.24, 31.79], [1.08, 7.21, 30.11], [0.11, 0.12, 30.4]], "largest_force_eV_per_A": 0.024}, "notes_on_the_results": {"warnings": ["The joined cell has rearranged, moving an atom of Se in GeAsSe by 2.6 Å, and another search could end elsewhere.", "The crystals have begun to react or mix, and the values include that. These atoms have lost at least half of their shortest bonds to their own crystal, and are bonded to the other: 3 As of GeAsSe (from Ge to Ti), 3 Se of GeAsSe (from Ge to Ti) and 1 As of GeAsSe (from As to Ti)."]}, "run_times": ["structure search with the learned potential PET-MAD and D3 (176 atoms): 508 s on 16 vCPUs (AMD EPYC).", "r²SCAN+rVV10 potentials and edges of a bulk crystal in our DFT code (24 atoms): 32 s on 16 vCPUs (Intel Xeon).", "HSE06 band edges of a bulk crystal in our DFT code (24 atoms): 33 s on 60 vCPUs (Intel Xeon).", "r²SCAN+rVV10 relaxation of a slab in our DFT code, 3 runs (80 to 176 atoms): 58 to 754 s each on 16 vCPUs (AMD EPYC, Intel Xeon).", "r²SCAN+rVV10 single point of a slab in our DFT code (176 atoms): 400 s on 60 vCPUs (AMD EPYC).", "r²SCAN+rVV10 single point of a slab in our DFT code, 2 runs (80 to 96 atoms): 73 to 200 s each on 16 vCPUs (AMD EPYC, Intel Xeon)."]}